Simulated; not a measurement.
{"formula": "RbY(SO4)2", "space_group": "P2/c", "property": "Bader charges", "method": {"name": "r²SCAN, with Bader's analysis of the density", "program": "our DFT code", "known_error": "In our tests on over 100 crystals, our DFT code's and VASP's mean charges of an element differed by 0.01 e in the median, and by about 0.3 e at most, in perchlorates, where our DFT code's match a calculation with all the electrons."}, "notes": ["A Bader charge is not an oxidation state: in a salt it's usually smaller, and in an alloy it also counts how the atoms share the space.", "Our own script averages the atoms' charges, and gives any maximum of the density on a bond between two like atoms of a non-metal or metalloid to those atoms.", "The remaining notes are on the crystal's structure and ground state.", "The gap in r²SCAN is typically 20 to 30% too narrow, by our tests."], "structure": {"cell": {"a": 8.809, "b": 5.151, "c": 7.686, "beta": 95.67}, "sites": [["Rb", "2e", 0, 0.19, 0.25], ["Y", "2f", 0.5, 0.1064, 0.25], ["S", "4g", 0.2831, 0.319, 0.8421], ["O", "4g", 0.1421, 0.3125, 0.9234], ["O", "4g", 0.2777, 0.1497, 0.685], ["O", "4g", 0.3225, 0.4119, 0.2965], ["O", "4g", 0.4166, 0.2075, 0.9579]], "relaxed_in": "r²SCAN", "starting_structure": "a guess, made by putting other elements into another crystal's structure, and relaxing or resizing it with learned potentials"}, "values": {"mean_charges_e": {"Rb": 0.92, "Y": 2.36, "S": 4.08, "O": -1.43}, "mean_basin_volumes_Å3": {"Rb": 26.4, "Y": 12.0, "S": 3.5, "O": 16.0}}, "ground_state": {"method": "r²SCAN", "program": "our DFT code", "energy_above_hull_meV_per_atom": 0, "magnetic_order": "none"}, "run_times": {"this_property": ["Our DFT code, r²SCAN single point with Bader charges (24 atoms, 120 k-points): 14 s on 16 vCPUs (Intel Xeon)."]}}